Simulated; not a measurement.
{"title": "Ordered monolayers of R–PO(OH)₂ (R = butyl) on bare Pd(111)", "method": "Plane-wave PAW DFT in VASP 6.6.1, at 0 K with no vibrations. rev-vdW-DF2 relaxed the structures, and r²SCAN+rVV10, optB88-vdW and BEEF-vdW are single points on those. The three vdW-DFs use VASP's recommended PAW datasets at 500 eV, and r²SCAN+rVV10 harder ones at 600 eV. The single points have real-space projectors, a dipole correction and on a metal a finer mesh of k-points than the relaxations. Smearing is Gaussian, of 0.15 eV on a metal and otherwise 0.03, and energies are extrapolated to none. At each density, rigid molecules with extended chains were packed from random starts, the learned potential PET-MAD-S with D3 relaxed and varied the best of those, and DFT relaxed the lowest few. The free molecule is the lowest of up to four conformers, with its chain extended. A second search on the potential began from the lowest arrangements of the heads and their protons that it had found with ethyl tails.", "known_errors": "This kind of calculation missed our marks against measured monolayers, each of which was compared at its measured density, or else at the one with the lowest energy per molecule. For 33 layers the change of work function was off by 0.5 to 0.6 eV (69 to 87%, by the functional), mostly too negative, which is about as poor as guessing one value. Only 8 of those were measured from a clean face, and there rev-vdW-DF2 was off by 0.4 eV (56%). The tilts of 22 were off by 23° (109%), mostly too large. The thicknesses of 13 were off by 18%, and the densities of 18 by 19%, both mostly too small. The energies are unchecked. A second, harder search of 55 random layers found a packing over 0.1 eV lower for 3 of them, by up to 0.3 eV (16%). It moved their changes of work function, which depend strongly on the packing, by about 0.14 eV (12%) on average, and by up to 1.6 eV. Finer k-points moved 16 layers' energies by at most 0.02 eV (0.3% on average). The layer is a perfect crystal with at most three molecules in its cell, on a flat face. So small a cell can space the heads unevenly, which overstates a layer's crowding. A real layer has disordered chains, domains and pinholes, and may rebuild the face, as thiolates do on Cu, Ag and Au by binding adatoms. The search started from the stated form of the head, with acidic protons free to move, so another form may be lower. No barrier to forming the layer, or to its falling apart, was calculated. The energies leave out the entropy that a gas loses on binding, and any solvent, so they don't by themselves say which density forms. ", "face": {"name": "bare Pd(111)", "made": "The slab was cut from the bulk crystal, with 4 atomic layers. The lowest 2 are held at the bulk's places. It keeps the lattice constants of r²SCAN+rVV10, and was relaxed again in each layer's own cell.", "caveat": "r²SCAN+rVV10 makes this slab magnetic, which is probably an artefact of the functional, and an adsorbate that quenches its moments pays for that. The values here are with no spin."}, "molecule": {"formula": "C₄H₁₁O₃P", "smiles": "OP(=O)(O)CCCC", "R": "butyl"}, "equation": "R–PO(OH)₂ → RPO₃H* + ½ H₂", "notation": "* marks what is on the face, and a negative energy is downhill from the clean face and the gas. A tilt is from the face's normal, and the thickness runs from the clean face's highest atom to each molecule's highest, both other than H, and is averaged over the cell's molecules. The change of work function is that of the vacuum level over the face, against that under the slab.", "layers": [{"molecules_per_nm²": 5.09, "area_per_molecule_Å²": 19.7, "molecules_in_the_cell": 1, "k_points": "10×10", "energy_of_the_equation_per_molecule_eV": {"rev-vdW-DF2": -1.11, "r²SCAN+rVV10": -1.38, "optB88-vdW": -1.36, "BEEF-vdW": -0.39}, "energy_per_area_in_rev-vdW-DF2_eV_per_nm²": -5.6, "change_of_work_function_eV": {"rev-vdW-DF2": -1.71, "r²SCAN+rVV10": -1.57, "optB88-vdW": -1.67, "BEEF-vdW": -1.46}, "work_function_of_the_clean_slab_eV": {"rev-vdW-DF2": 5.57, "r²SCAN+rVV10": 5.34, "optB88-vdW": 5.59, "BEEF-vdW": 5.48}, "tilt_of_each_tail_degrees": [37], "thickness_Å": 7.5, "gauche_bonds_within_the_cell's_tails": 0, "each_molecule's_bonds_to_the_face_Å": ["O–Pd 2.11, O–Pd 2.17"], "packings_relaxed_with_the_potential": 185, "DFT's_other_packings_above_it_eV_per_molecule": [0.02, 0.08]}, {"molecules_per_nm²": 4.36, "area_per_molecule_Å²": 22.9, "molecules_in_the_cell": 2, "k_points": "4×9", "energy_of_the_equation_per_molecule_eV": {"rev-vdW-DF2": -1.21, "r²SCAN+rVV10": -1.44, "optB88-vdW": -1.47, "BEEF-vdW": -0.66}, "energy_per_area_in_rev-vdW-DF2_eV_per_nm²": -5.3, "change_of_work_function_eV": {"rev-vdW-DF2": -1.23, "r²SCAN+rVV10": -1.1, "optB88-vdW": -1.18, "BEEF-vdW": -0.99}, "work_function_of_the_clean_slab_eV": {"rev-vdW-DF2": 5.56, "r²SCAN+rVV10": 5.34, "optB88-vdW": 5.57, "BEEF-vdW": 5.47}, "tilt_of_each_tail_degrees": [30, 53], "thickness_Å": 7.1, "gauche_bonds_within_the_cell's_tails": 0, "each_molecule's_bonds_to_the_face_Å": ["O–Pd 2.09, O–Pd 2.11", "O–Pd 2.16, O–Pd 2.26"], "packings_relaxed_with_the_potential": 240, "DFT's_other_packings_above_it_eV_per_molecule": [0.02, 0.07]}, {"molecules_per_nm²": 3.81, "area_per_molecule_Å²": 26.2, "molecules_in_the_cell": 1, "k_points": "8×9", "energy_of_the_equation_per_molecule_eV": {"rev-vdW-DF2": -1.29, "r²SCAN+rVV10": -1.53, "optB88-vdW": -1.54, "BEEF-vdW": -0.71}, "energy_per_area_in_rev-vdW-DF2_eV_per_nm²": -4.9, "change_of_work_function_eV": {"rev-vdW-DF2": -1.21, "r²SCAN+rVV10": -1.1, "optB88-vdW": -1.18, "BEEF-vdW": -0.99}, "work_function_of_the_clean_slab_eV": {"rev-vdW-DF2": 5.6, "r²SCAN+rVV10": 5.34, "optB88-vdW": 5.59, "BEEF-vdW": 5.47}, "tilt_of_each_tail_degrees": [61], "thickness_Å": 6.1, "gauche_bonds_within_the_cell's_tails": 0, "each_molecule's_bonds_to_the_face_Å": ["O–Pd 2.11, O–Pd 2.17"], "packings_relaxed_with_the_potential": 230, "DFT's_other_packings_above_it_eV_per_molecule": [0.11]}], "between_the_densities": {"molecules_per_nm²_with_the_lowest_energy_per_molecule": {"rev-vdW-DF2": 3.81, "r²SCAN+rVV10": 3.81, "optB88-vdW": 3.81, "BEEF-vdW": 3.81}, "one_density_is_within_0.05_eV_of_the_lowest_in_every_method": true, "energy_of_each_added_molecule_eV": {"from 3.81 to 4.36 per nm²": {"rev-vdW-DF2": -0.6, "r²SCAN+rVV10": -0.8, "optB88-vdW": -0.9, "BEEF-vdW": -0.3}, "from 4.36 to 5.09 per nm²": {"rev-vdW-DF2": -0.5, "r²SCAN+rVV10": -1.0, "optB88-vdW": -0.7, "BEEF-vdW": 1.2}}, "note": "An added molecule's energy is a small difference between two layers, which magnifies their errors several times."}, "structure_of_one_layer": {"molecules_per_nm²": 5.09, "cell_Å": [[-4.126, 2.382, 0.0], [-0.0, -4.765, 0.0], [0.0, 0.0, 36.0]], "atoms_Å": ["Pd -1.38 -0.79 1.00 held", "Pd 0.00 -1.59 3.25 held", "Pd -2.75 0.01 5.50", "Pd -1.37 -0.77 7.77", "Pd -2.75 -3.18 1.00 held", "Pd -1.38 -3.97 3.25 held", "Pd -4.13 -2.39 5.51", "Pd -2.76 1.60 7.78", "Pd 0.00 -3.18 1.00 held", "Pd -2.75 -1.59 3.25 held", "Pd -1.38 -2.38 5.49", "Pd -4.13 -0.79 7.75", "O -1.54 -5.57 9.87", "P -1.61 -6.95 10.52", "O -2.66 -7.91 9.94", "O -0.15 -7.61 10.44", "C -1.98 -6.73 12.27", "C -0.98 -5.86 13.03", "C -1.44 -5.55 14.45", "C -0.44 -4.70 15.24", "H 0.57 -6.90 10.33", "H -2.06 -7.73 12.73", "H -2.99 -6.28 12.30", "H -0.82 -4.92 12.46", "H 0.01 -6.37 13.05", "H -1.63 -6.49 14.99", "H -2.41 -5.02 14.41", "H -0.81 -4.48 16.25", "H 0.53 -5.22 15.34", "H -0.24 -3.75 14.73"]}, "run_times": ["rev-vdW-DF2 relaxation of a molecule in VASP, with the learned potential PET-MAD-S choosing the steps, 4 runs (19 atoms): 325 to 1,616 s each on 32 vCPUs (AMD EPYC).", "single points of a molecule in VASP, in rev-vdW-DF2, optB88-vdW, BEEF-vdW (19 atoms): 177 s on 32 vCPUs (Intel Xeon).", "single points of a molecule in VASP, in r²SCAN+rVV10 (19 atoms): 283 s on 32 vCPUs (AMD EPYC).", "rev-vdW-DF2 relaxation of a molecule in VASP, with the learned potential PET-MAD-S choosing the steps (2 atoms): 160 s on 8 vCPUs (AMD EPYC).", "single points of a molecule in VASP, in rev-vdW-DF2, optB88-vdW, BEEF-vdW (2 atoms): 206 s on 8 vCPUs (AMD EPYC).", "single points of a molecule in VASP, in r²SCAN+rVV10 (2 atoms): 183 s on 8 vCPUs (AMD EPYC).", "search over packings with the learned potential PET-MAD-S and D3, 12 runs (24 to 34 atoms): 130 to 282 s each on 16 vCPUs (AMD EPYC).", "rev-vdW-DF2 relaxation in VASP, with the learned potential PET-MAD-S choosing the steps, 13 runs (12 to 34 atoms): 303 to 2,055 s each on 16 vCPUs (AMD EPYC).", "single points in VASP, in rev-vdW-DF2, optB88-vdW, BEEF-vdW, 5 runs (12 to 34 atoms): 1,267 to 2,036 s each on 16 vCPUs (AMD EPYC, Intel Xeon).", "single points in VASP, in r²SCAN+rVV10, 6 runs (12 to 64 atoms): 2,316 to 6,736 s each on 32 vCPUs (AMD EPYC).", "single points in VASP, in rev-vdW-DF2, with spin, 2 runs (30 to 34 atoms): 803 to 1,475 s each on 16 vCPUs (AMD EPYC).", "search over packings with the learned potential PET-MAD-S and D3, 6 runs (52 to 64 atoms): 272 to 492 s each on 32 vCPUs (AMD EPYC, Intel Xeon).", "rev-vdW-DF2 relaxation in VASP, with the learned potential PET-MAD-S choosing the steps, 3 runs (64 atoms): 1,998 to 2,234 s each on 32 vCPUs (AMD EPYC).", "single points in VASP, in rev-vdW-DF2, optB88-vdW, BEEF-vdW (64 atoms): 1,536 s on 32 vCPUs (AMD EPYC).", "single points in VASP, in rev-vdW-DF2, with spin (64 atoms): 2,434 s on 32 vCPUs (AMD EPYC)."]}